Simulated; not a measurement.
{"material": "Fm-3m ZrN(100) on F-43m TmNiSb(100)", "family": "metals on semiconductors and insulators", "design": {"substrate": "TmNiSb", "film": "ZrN", "fit": 1}, "method": "One abrupt interface between two stoichiometric slabs in vacuum, at 0 K, with the film strained to the substrate. Indices are on the axes of each space group's standard setting. Each crystal was relaxed beforehand in r²SCAN+rVV10 in VASP. The learned potential PET-MAD ranked its faces and endings, and with D3 chose the arrangement, and but for magnetic metals and some other magnets set the film's thinning and inner displacements and each slab's far face, which DFT holds as they are. r²SCAN+rVV10 in our DFT code (PAW, 480 eV, dipole correction) relaxed up to 6 Å on each side of the interface, and the same atoms of each slab alone, for up to three pairs of endings. The values are those of the pair with the highest work of separation less the cost of its two cuts, which is the potential's less what the bare slabs gain in DFT. Band edges are those of the unstrained bulk crystals in HSE06, plus any spin–orbit shift from r²SCAN in VASP, lined up by the atoms' potentials in each slab's middle, and followed to the interface along any field there.", "check_against_measurements": {"summary": "The barriers were compared with published measurements on 249 pairs, whatever face was measured and with a pair's two barriers related by its measured gap, and were 0.45 eV off for electrons and 0.53 for holes (root mean square), with the largest misses on wide gaps. Their differences between two substrates under one metal beat predicting none, though for electrons only narrowly without the gaps of over 5 eV, but those between two metals on one substrate didn't: they were 0.44 eV off against 0.38, though 70% of those measured at 0.2 eV or more had the right sign. The works were compared with those of 62 pairs, mostly from liquid drops on ceramics or glass and then raised by 28% (the median by which the solid metals' calculated surface energies exceed their liquids' measured surface tensions), and were 0.76 J/m² too high on average, most of all on nitrides, SiC and diamond, and their differences were worse than predicting none (1.04 against 0.54 J/m²). The dipole is unchecked. Where two metals' barriers were calculated to differ by 0.65 eV or more, the measured difference was typically a third of that, so a ranking of metals is the calculation's, and may not hold in real contacts. The 25 electron barriers that were calculated at 0.6 eV or less, with 1.5 eV or more for holes, were 0.5 eV too low on average. About a fifth of the library was added after this comparison: most of its magnets, ordered alloys and semimetals, every crystal of over 24 atoms, and those with Pr, Nd or a noble gas. Eleven electron barriers with those metals, seven of them Cr's, were then 0.77 eV off, or 0.43 without Cr on BN, which was 2.2 eV too low. Three more were stopped unfinished.", "properties": {"electron barrier": {"bar": "missed, with an error in a change of substrate of 0.63 eV, against a bar of 0.40 and 1.31 for predicting no change", "least_change_taken_as_resolved": "0.65 eV"}, "hole barrier": {"bar": "missed, with an error in a change of substrate of 0.80 eV, against a bar of 0.40 and 1.71 for predicting no change", "least_change_taken_as_resolved": "0.8 eV"}}, "failed": {"a barrier's change between two metals on one substrate": "an error of 0.44 eV, against a bar of 0.40 and 0.38 for predicting no change", "work of separation": "an error in a change of 1.04 J/m², against a bar of 0.45 and 0.54 for predicting no change"}}, "known_limit": "Against measurements of liquid metals on crystals with a gap, this method's works of separation did worse than predicting no change. They are those of ideal, clean faces, and can be many times the measured ones, above all on diamond, SiC and nitrides. Where our DFT code holds a lanthanide's 4f shell in the core, it uses pslibrary's PAW files with an added f projector. That projector was set by agreement with VASP, so a repeat in VASP isn't wholly independent.", "warnings": ["The 4f electrons of Tm are held in the core, as for a trivalent atom, by pslibrary's PAW files with an added f projector that was set by agreement with VASP.", "Nothing tests how far the two crystals would react in time, or whether this interface could be grown. Other faces, endings or oxygen contents can give very different values."], "caution": "Some of these results are doubtful; see the notes after them.", "substrate": {"formula": "TmNiSb", "space_group": "F-43m", "lattice_lengths_A": [6.233, 6.233, 6.233], "face": "(100)", "cells_in_the_ending": 2, "outer_planes_before_relaxing": "Ni, Tm₂Sb₂ at 1.6 Å", "on_the_relaxed_bare_face": "each element's outermost atom lies at a depth of 0.0 Å for Ni, 1.1 Å for Sb and 1.2 Å for Tm", "hse06_gap_eV": 0.38, "r2scan_rvv10_gap_without_spin_orbit_coupling_eV": 0.36, "spin_orbit_coupling_included": true, "bare_ionisation_energy_eV": 3.83, "bare_electron_affinity_eV": 3.45}, "film": {"formula": "ZrN", "space_group": "Fm-3m", "lattice_lengths_A": [4.58, 4.58, 4.58], "face": "(100)", "cells_in_the_ending": 1, "outer_planes_before_relaxing": "ZrN, ZrN at 2.3 Å", "on_the_relaxed_bare_face": "each element's outermost atom lies at a depth of 0.0 Å for N and 0.2 Å for Zr", "note": "The lattice lengths are the unstrained crystal's, and the bare levels the strained film's.", "bare_work_function_eV": 2.17}, "fit": "4 cells of ZrN(100) on 2 of TmNiSb(100), with [01-1] along [001], in 38.9 Å² and 96 atoms; the film is strained by −3.8% and −3.8% in the plane and +1.3% along its normal", "values": {"electron_barrier_eV": -0.0, "hole_barrier_eV": 0.39, "work_of_separation_J_per_m2": 2.18, "shortest_distance_across_A": 1.92, "interface_dipole_eV": -1.28}, "standard_errors": {"electron_barrier_eV": 0.2, "hole_barrier_eV": 0.2, "interface_dipole_eV": 0.2}, "definitions": {"electron_barrier_eV": "The substrate's conduction edge less the Fermi level.", "hole_barrier_eV": "The Fermi level less the substrate's valence edge.", "work_of_separation_J_per_m2": "The energy to part the interface into two relaxed slabs, with the film still strained.", "shortest_distance_across_A": "The shortest distance between an atom of the substrate and one of the film.", "interface_dipole_eV": "How far joining raises the film's levels against the substrate's, from where a common vacuum level puts them.", "standard_errors": "Rough allowances for tied endings, a field in a slab, charge in r²SCAN's bands or a semimetal's gap on the k-mesh. They aren't statistical, and leave out the method's own error."}, "search": ["the learned potential PET-MAD, with D3's dispersion, relaxed 32 placings, and has a work of separation of 1.92 J/m² for this one", "TmNiSb(100) is made neutral by a partly filled outer plane, and ends, before relaxing and in 2 cells of its face, in Ni, Tm₂Sb₂ at 1.6 Å", "ZrN ends, before relaxing and in one cell of its face, in ZrN, ZrN at 2.3 Å", "the potential has no spin, and was given Y in place of Tm"], "other_endings": [], "bonding": "shortest distance across 1.92 Å (N–Ni, the film's atom first); contacts within 1.17 times their covalent radii and 0.7 Å of both atoms' shortest: N–Ni 2.6 per nm² at 1.92 Å, Zr–Sb 5.1 per nm² at 3.10 Å, Zr–Tm 5.1 per nm² at 3.43 Å", "structure": {"cell_A": [[4.408, 4.408, 0.0], [-4.408, 4.408, 0.0], [0.0, 0.0, 51.84]], "symbols": "Ni Tm Sb Tm Sb Ni Ni Tm Sb Tm Sb Ni Ni Tm Sb Tm Sb Ni Ni Tm Sb Tm Sb Ni Ni Tm Sb Tm Sb Ni Ni Tm Sb Tm Sb Ni Ni Tm Sb Tm Sb Ni Ni Tm Sb Tm Sb Ni Zr N Zr N Zr N Zr N Zr N Zr N Zr N Zr N Zr N Zr N Zr N Zr N Zr N Zr N Zr N Zr N Zr N Zr N Zr N Zr N Zr N Zr N Zr N Zr N", "substrate_atoms": 48, "positions_from_the_learned_potential_A": [[0.0, 6.61, 6.77], [2.12, 2.21, 7.99], [-0.0, 4.42, 7.96], [-2.12, 2.21, 7.99], [-0.0, 8.81, 7.96], [-2.2, 4.41, 9.58], [2.2, 4.41, 9.58], [-0.0, 8.81, 11.15], [-2.2, 2.2, 11.15], [-0.0, 4.41, 11.15], [2.19, 2.2, 11.15], [0.0, 6.61, 12.74], [0.0, 2.2, 12.74], [2.2, 2.2, 14.3], [0.0, 4.41, 14.3], [-2.2, 2.2, 14.3], [0.0, 0.0, 14.3], [-2.2, 4.41, 15.86], [2.2, 4.41, 15.86], [0.0, 0.0, 17.42], [-2.2, 2.2, 17.42], [0.0, 4.41, 17.42], [2.2, 2.2, 17.42], [0.0, 6.61, 18.98], [0.0, 2.2, 18.98], [2.2, 2.2, 20.53], [-0.0, 4.41, 20.53], [-2.2, 2.2, 20.53], [-0.0, 0.0, 20.53], [-2.2, 4.41, 22.09], [2.2, 4.41, 22.09], [0.0, 0.0, 23.65], [-2.2, 2.2, 23.65], [0.0, 4.41, 23.65], [2.2, 2.2, 23.65], [0.0, 6.61, 25.21], [-0.0, 2.2, 25.21], [2.2, 2.2, 26.79], [0.0, 4.41, 26.8], [-2.2, 2.2, 26.8], [-0.0, 8.81, 26.8], [-2.2, 4.41, 28.37], [2.21, 4.41, 28.38], [0.0, 8.68, 29.92], [-2.1, 2.2, 29.99], [0.0, 4.53, 29.92], [2.1, 2.2, 29.98], [0.0, 2.2, 31.49], [2.21, 4.4, 44.83], [2.21, 6.6, 45.07], [0.0, 4.4, 42.61], [2.21, 4.4, 42.65], [2.21, 4.4, 40.31], [-2.2, 6.6, 40.31], [0.0, 4.4, 37.99], [2.21, 4.4, 37.99], [2.2, 4.4, 35.69], [0.0, 4.4, 35.63], [0.0, 4.41, 33.44], [2.21, 4.4, 33.4], [0.0, 2.2, 44.83], [0.0, 4.4, 45.07], [2.2, 6.6, 42.61], [0.0, 2.19, 42.65], [0.0, 2.2, 40.31], [0.0, 8.81, 40.31], [2.21, 6.6, 37.99], [0.0, 2.2, 37.99], [0.0, 2.2, 35.69], [2.21, 6.6, 35.58], [2.2, 6.61, 33.1], [0.0, 2.2, 33.41], [0.0, 6.6, 44.83], [0.0, 8.81, 45.07], [-2.2, 6.6, 42.61], [0.0, 6.6, 42.65], [0.0, 6.6, 40.31], [0.0, 4.4, 40.31], [-2.2, 6.6, 37.99], [0.0, 6.6, 37.99], [0.0, 6.6, 35.69], [-2.2, 6.6, 35.58], [-2.2, 6.61, 33.1], [0.0, 6.6, 33.35], [-2.2, 4.4, 44.83], [-2.2, 6.6, 45.07], [0.0, 8.81, 42.61], [-2.2, 4.4, 42.65], [-2.2, 4.4, 40.31], [2.21, 6.6, 40.31], [0.0, 8.81, 37.99], [-2.2, 4.4, 37.99], [-2.2, 4.4, 35.69], [0.0, 8.81, 35.63], [0.0, 8.8, 33.44], [-2.2, 4.4, 33.4]], "relaxed_positions_A": [[0.0, 6.61, 6.77], [2.12, 2.21, 7.99], [-0.0, 4.42, 7.96], [-2.12, 2.21, 7.99], [-0.0, 8.81, 7.96], [-2.2, 4.41, 9.58], [2.2, 4.41, 9.58], [-0.0, 8.81, 11.15], [-2.2, 2.2, 11.15], [-0.0, 4.41, 11.15], [2.19, 2.2, 11.15], [0.0, 6.61, 12.74], [0.0, 2.2, 12.74], [2.2, 2.2, 14.3], [0.0, 4.41, 14.3], [-2.2, 2.2, 14.3], [0.0, 0.0, 14.3], [-2.2, 4.41, 15.86], [2.2, 4.41, 15.86], [0.0, 0.0, 17.42], [-2.2, 2.2, 17.42], [0.0, 4.41, 17.42], [2.2, 2.2, 17.42], [0.0, 6.61, 18.98], [0.0, 2.2, 18.98], [2.2, 2.2, 20.53], [0.0, 4.41, 20.53], [-2.2, 2.2, 20.53], [0.0, 0.0, 20.53], [-2.2, 4.41, 22.09], [2.2, 4.41, 22.09], [0.0, 0.0, 23.65], [-2.2, 2.2, 23.65], [0.0, 4.41, 23.65], [2.2, 2.2, 23.65], [0.0, 6.61, 25.21], [0.0, 2.2, 25.21], [2.2, 2.2, 26.77], [0.0, 4.41, 26.76], [-2.2, 2.2, 26.77], [0.0, 8.81, 26.76], [-2.2, 4.41, 28.32], [2.2, 4.41, 28.32], [0.0, 8.68, 29.85], [-2.11, 2.2, 29.89], [0.0, 4.53, 29.85], [2.11, 2.2, 29.89], [0.0, 2.2, 31.38], [2.2, 4.4, 44.73], [2.2, 6.61, 44.97], [-0.0, 4.4, 42.51], [2.2, 4.4, 42.55], [2.2, 4.4, 40.21], [-2.2, 6.61, 40.21], [0.0, 4.4, 37.89], [2.2, 4.4, 37.89], [2.2, 4.4, 35.6], [0.0, 4.4, 35.5], [0.0, 4.41, 33.28], [2.2, 4.4, 33.34], [-0.0, 2.2, 44.73], [0.0, 4.4, 44.97], [2.2, 6.6, 42.51], [-0.0, 2.2, 42.55], [0.0, 2.2, 40.21], [0.0, 8.81, 40.21], [2.2, 6.61, 37.89], [0.0, 2.2, 37.89], [0.0, 2.2, 35.57], [2.2, 6.61, 35.45], [2.2, 6.61, 32.99], [0.0, 2.2, 33.3], [-0.0, 6.61, 44.73], [0.0, 8.81, 44.97], [-2.21, 6.6, 42.51], [-0.0, 6.6, 42.55], [0.0, 6.61, 40.21], [0.0, 4.4, 40.21], [-2.2, 6.61, 37.89], [0.0, 6.61, 37.89], [0.0, 6.61, 35.58], [-2.2, 6.61, 35.45], [-2.2, 6.61, 32.99], [0.0, 6.61, 33.24], [-2.2, 4.4, 44.73], [-2.2, 6.61, 44.97], [-0.0, 8.81, 42.51], [-2.2, 4.4, 42.55], [-2.2, 4.4, 40.21], [2.2, 6.61, 40.21], [0.0, 8.81, 37.89], [-2.2, 4.4, 37.89], [-2.2, 4.4, 35.6], [0.0, 8.81, 35.5], [0.0, 8.81, 33.28], [-2.2, 4.4, 33.34]], "largest_force_eV_per_A": 0.06}, "notes_on_the_results": {"warnings": ["Alone, the slab of TmNiSb has states deep in its gap, as a face that isn't fully reconstructed does. Its bare levels, the dipole and the work may therefore be far from a real surface's, and so may the line-up where the crystals hardly bond.", "The Fermi level has reached r²SCAN's own conduction band, whose carriers hold it back, so the barriers are less sure. The edges are read just behind the relaxed atoms.", "A negative barrier's size isn't reliable, since the edges were corrected after the charge had settled, and the k-mesh misses the band's extremum. It means that there is little or no barrier, and that the other is about the gap."]}, "run_times": ["structure search with the learned potential PET-MAD and D3 (96 atoms): 140 s on 16 vCPUs (AMD EPYC).", "r²SCAN+rVV10 potentials and edges of a bulk crystal in our DFT code (3 atoms): 7 s on 16 vCPUs (AMD EPYC).", "HSE06 band edges of a bulk crystal in our DFT code (3 atoms): 15 s on 16 vCPUs (AMD EPYC).", "r²SCAN+rVV10 relaxation of a slab in our DFT code, 3 runs (48 to 96 atoms): 178 to 1,067 s each on 16 vCPUs (Intel Xeon).", "r²SCAN+rVV10 single point of a slab in our DFT code, 3 runs (48 to 96 atoms): 52 to 367 s each on 16 vCPUs (Intel Xeon)."]}